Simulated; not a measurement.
{"formula": "Fr2NaPuAt6", "space_group": "Fm-3m", "property": "Bader charges", "method": {"name": "r²SCAN+rVV10, with Bader's analysis of the density", "program": "our DFT code", "known_error": "In our tests on over 100 crystals, our DFT code's and VASP's mean charges of an element differed by 0.01 e in the median, and by about 0.3 e at most, in perchlorates, where our DFT code's match a calculation with all the electrons."}, "notes": ["A Bader charge is not an oxidation state: in a salt it's usually smaller, and in an alloy it also counts how the atoms share the space.", "Our own script averages the atoms' charges, and gives any maximum of the density on a bond between two like atoms of a non-metal or metalloid to those atoms.", "The values leave out spin–orbit coupling.", "The remaining notes are on the crystal's structure and ground state.", "One compound that might be among its lowest competing phases, Na₂PuAt₆ (structure by analogy, space group P1, with 36 atoms in its primitive cell), went uncalculated, so the energy above the hull may be too low.", "Nearly all the compounds of At and Fr from which the hull is built are copies of like elements' compounds, so a missing competing phase is likelier than usual.", "Spin–orbit coupling, left out unless a result names it, is strong in At. In our r²SCAN tests it raised four astatides' formation energies by 0.2 eV per At atom, lowered KAtF₄'s by as much, and narrowed the astatides' gaps by up to 0.9 eV.", "A partly filled 5f shell has several states in r²SCAN, and a calculation can end in one that is up to 0.1 eV per atom above the lowest, with another gap and another ranking of the magnetic orders.", "With moments on an open 5f shell, the gap in r²SCAN+rVV10 was typically one to two thirds of HSE06's in our tests, both without spin–orbit coupling, which may narrow them.", "r²SCAN+rVV10 can choose the wrong magnetic order, or give one to a crystal that really has none."], "caution": "The crystal's structure or ground state is in some doubt; see the notes after the results.", "structure": {"cell": {"a": 12.578}, "sites": [["Fr", "8c", 0.25, 0.25, 0.25], ["Na", "4a", 0, 0, 0], ["Pu", "4b", 0.5, 0.5, 0.5], ["At", "24e", 0.2495, 0, 0]], "relaxed_in": "r²SCAN+rVV10", "starting_structure": "a guess, made by putting other elements into another crystal's structure, with its cell estimated from like compounds, by learned potentials and a fit to DFT's volumes"}, "values": {"mean_charges_e": {"Fr": 0.85, "Na": 0.85, "Pu": 1.67, "At": -0.7}, "mean_basin_volumes_Å3": {"Fr": 50.9, "Na": 9.6, "Pu": 23.1, "At": 60.0}}, "ground_state": {"method": "r²SCAN+rVV10", "program": "our DFT code", "energy_above_hull_meV_per_atom": 24, "magnetic_order": "ferromagnetic", "kind_of_order_is_decided_in_this_method": false}, "notes_on_the_results": {"notes": ["The remaining notes are on the crystal's structure and ground state.", "The ground state's moments on plutonium are the spins alone, without the orbital moments that spin–orbit coupling brings. The real moments on plutonium, and their order, may be quite different, or they may vanish.", "The magnetic order is undecided, since an order that lay near or below parallel spins in rougher runs has no final run on this structure.", "A distortion to a lower symmetry strains the crystal by up to 1.1% and shifts atoms by up to 0.01 Å, which is averaged out in the structure that is given."]}, "run_times": {"this_property": ["Our DFT code, r²SCAN+rVV10 single point with Bader charges (20 atoms, 108 k-points, spin-polarised): 4.1 min on 16 vCPUs (Intel Xeon)."]}}